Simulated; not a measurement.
{"series": "Guests at the (10-12)[1-210] symmetric tilt boundary of Co (hcp)", "what_changes": "the guest", "about": "These values are gathered from the members' own records, and the series may have further members that aren't given here. A pair of members is compared in the methods that have both. The methods disagree on it if two put it in opposite orders, each by more than any stated margin, and it's otherwise too close to tell if one is within that margin. Signs are counted likewise. A percentage is null where the mean size is within the margin. Agreement between methods doesn't show that they're right.", "quantities": [{"quantity": "segregation energy, in eV: the guest's lowest form at the boundary less its lowest in the bulk, so negative where it's bound", "methods_and_checks": ["In our tests on 14 cases in metals, twice the area moved the lowest segregation energy by 0.04 eV on average (6% of the mean size, and at most 0.20 eV), and the change in the work of separation by 0.05 eV on average (5% of the mean size, and at most 0.39 eV). Harder searches on other potentials found a form over 0.05 eV lower, in the bulk or at the boundary, in none of 40 random cases, and on the faces in 1 of 40. This sort missed its lab check, of segregation energies in metals. Differences between guests' enthalpies in one metal were off by 0.43 eV, or 139% of their measured size. The median of three of our higher-energy boundaries stood for a polycrystal. Ours is the lowest site's energy at 0 K, while a measurement is made hot, and averages over many sites."], "members": [{"member": "H"}, {"member": "C"}, {"member": "N"}]}, {"quantity": "change in the ideal work of separation, in eV for each guest, when the boundary is parted into two free faces, with the guest in its lowest form on or just under either face", "methods_and_checks": ["In our tests on 14 cases in metals, twice the area moved the lowest segregation energy by 0.04 eV on average (6% of the mean size, and at most 0.20 eV), and the change in the work of separation by 0.05 eV on average (5% of the mean size, and at most 0.39 eV). Harder searches on other potentials found a form over 0.05 eV lower, in the bulk or at the boundary, in none of 40 random cases, and on the faces in 1 of 40. This sort passed its lab check, of the sign of a guest's effect on cohesion in metals. Most of those measurements are loose, and the size of the change is unchecked."], "members": [{"member": "H"}, {"member": "C"}, {"member": "N"}]}]}